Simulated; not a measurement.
{"series": "Adsorption of single atoms on 4H-SiC(0001), with one H on each top Si atom", "what_changes": "the element", "about": "These values are gathered from the members' own records, and the series may have further members that aren't given here. A pair of members is compared in the methods that have both. The methods disagree on it if two put it in opposite orders, each by more than any stated margin, and it's otherwise too close to tell if one is within that margin. Signs are counted likewise. A percentage is null where the mean size is within the margin. Agreement between methods doesn't show that they're right.", "quantities": [{"quantity": "adsorption energy, in eV", "methods_and_checks": ["Plane-wave PAW DFT, with one adsorbate in a periodic slab's cell. A learned potential proposed the poses, r²SCAN+rVV10 relaxed the best, and the other functionals took its lowest structure, which they relaxed again on metals and left as it was elsewhere, so another form may be lower in them. Each value is for the lowest structure found in which the adsorbate stays whole, counted from the clean slab and the free adsorbate, and is negative for binding. A member that reacted in every start, or in effect in its lowest structure, is missing. Reactions weren't searched for and no barrier was calculated, so a member with no remark on a lower product may be only metastable too. Members can also differ in their cell, as each one's coverage shows, and unlike surfaces in their slab's thickness and in how fully they're ended."], "members": [{"member": "H", "note": "1.0 per nm²; H bonded to the surface's C at 1.10 Å, with 1 Si–C bond of the slab opened; the search also met a lower product of a reaction, at -0.76 eV in r²SCAN+rVV10; its class is unchecked against measurements", "r²SCAN+rVV10": -0.13, "rev-vdW-DF2": -0.26, "RPBE-D3": -0.2, "HSE06-D3": 0.05, "ωB97M-V": 0.09}, {"member": "N", "note": "1.0 per nm²; N bonded to the surface's Si at 1.75 Å, with 2 Si–C bonds of the slab opened; the search also met a lower product of a reaction, at -3.68 eV in r²SCAN+rVV10; its class is unchecked against measurements", "r²SCAN+rVV10": -1.83, "rev-vdW-DF2": -2.11, "RPBE-D3": -1.79, "HSE06-D3": -1.83, "ωB97M-V": -1.72}, {"member": "O", "note": "1.0 per nm²; O bonded to the surface's Si at 1.61 Å, with 1 Si–C bond of the slab opened; the search also met a lower product of a reaction, at -6.29 eV in r²SCAN+rVV10; its class is unchecked against measurements", "r²SCAN+rVV10": -3.29, "rev-vdW-DF2": -3.53, "RPBE-D3": -3.03, "HSE06-D3": -3.17, "ωB97M-V": -3.28}, {"member": "F", "note": "1.0 per nm²; F bonded to the surface's Si at 1.63 Å, with 1 Si–C bond of the slab opened; the search also met a lower product of a reaction, at -2.81 eV in r²SCAN+rVV10; its class is unchecked against measurements", "r²SCAN+rVV10": -2.12, "rev-vdW-DF2": -2.21, "RPBE-D3": -1.91, "HSE06-D3": -1.83, "ωB97M-V": -1.86}], "agreement": {"margin": 0.05, "all methods": {"on_each_member's_sign": {"agree": 3, "disagree": 1}, "on_each_pair's_order": {"agree": 5, "disagree": 0, "too_close_to_tell": 1}}, "rev-vdW-DF2 against r²SCAN+rVV10": {"on_each_member's_sign": {"agree": 4, "disagree": 0}, "on_each_pair's_order": {"agree": 6, "disagree": 0}, "mean_difference": -0.185, "mean_absolute_difference_as_percent_of_the_mean_size": 10.0, "mean_absolute_difference_in_changes_between_members_as_percent_of_their_mean_size": 7.0}, "RPBE-D3 against r²SCAN+rVV10": {"on_each_member's_sign": {"agree": 4, "disagree": 0}, "on_each_pair's_order": {"agree": 6, "disagree": 0}, "mean_difference": 0.11, "mean_absolute_difference_as_percent_of_the_mean_size": 7.9, "mean_absolute_difference_in_changes_between_members_as_percent_of_their_mean_size": 11.9}, "HSE06-D3 against r²SCAN+rVV10": {"on_each_member's_sign": {"agree": 3, "disagree": 0, "too_close_to_tell": 1}, "on_each_pair's_order": {"agree": 5, "disagree": 0, "too_close_to_tell": 1}, "mean_difference": 0.148, "mean_absolute_difference_as_percent_of_the_mean_size": 8.0, "mean_absolute_difference_in_changes_between_members_as_percent_of_their_mean_size": 9.5}, "ωB97M-V against r²SCAN+rVV10": {"on_each_member's_sign": {"agree": 3, "disagree": 1}, "on_each_pair's_order": {"agree": 6, "disagree": 0}, "mean_difference": 0.15, "mean_absolute_difference_as_percent_of_the_mean_size": 8.1, "mean_absolute_difference_in_changes_between_members_as_percent_of_their_mean_size": 8.8}}}]}